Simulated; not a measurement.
{"series": "Reactions of MnCp2 in the gas: exchange at Mn–Cp", "what_changes": "the other molecule", "about": "These values are gathered from the members' own records, and the series may have further members that aren't given here. A pair of members is compared in the methods that have both. The methods disagree on it if two put it in opposite orders, each by more than any stated margin, and it's otherwise too close to tell if one is within that margin. Signs are counted likewise. A percentage is null where the mean size is within the margin. Agreement between methods doesn't show that they're right.", "quantities": [{"quantity": "the reaction's enthalpy at 298 K, in kJ/mol", "methods_and_checks": ["Single points in def2-TZVPD in PySCF, on ωB97X-D3(BJ) structures (or in a few cases ωB97X-V's) that the learned potential OrbMol-v2 proposed, with harmonic thermal terms. Each is one reaction of free molecules in the gas, which was listed by rule, and the pair may react faster in another way. Against measurements on small molecules, ωB97M-V missed three of our five marks. Its reaction enthalpies are off by 7 kJ/mol on average (8%) in 27 cases with no transition metal, which passed, and by 20 (24%) in 14 with one, which missed. Its 16 rates of abstraction are off threefold on average, which passed. Its 12 other rates are off twentyfold, and their changes between like cases by 106%, which missed. The worst are its only two of transition metals: Ti(NMe2)4 with NH3 is ten million times too slow, for no known reason, and Fe(CO)4 with H2, which changes spin, 20,000 times too fast. Its 20 activation energies are off by 7 kJ/mol (42%), which missed. In that order CCSD(T), which lacks that Ti case, is off by 6%, 16%, elevenfold, eightfold and 21%. Four more cases have no calculated rate. Nearly all the rates are of silanes and germanes, and none is of Mo, W, Ru, Rh or Ir, nor of an exchange between centres, a silylation, an addition to an oxo or a transfer of O."], "members": [{"member": "MnCp2 + Al(CH3)3 → Mn(CH3)Cp + Al(CH3)2Cp (Cp is cyclopentadienyl, C5H5) (MnCp2 as a sextet) (Mn(CH3)Cp as a sextet)", "note": "Its own record has doubts.", "ωB97M-V": 59.6, "PW6B95-D3(BJ)": 52.6, "PBE0-D3(BJ)": 48.9, "r²SCAN-D4": 49.0}, {"member": "MnCp2 + AlCl3 → MnCpCl + AlCpCl2 (Cp is cyclopentadienyl, C5H5) (MnCp2 as a sextet) (MnCpCl as a sextet)", "note": "Its own record has doubts.", "ωB97M-V": 2.2, "PW6B95-D3(BJ)": -6.9, "PBE0-D3(BJ)": -9.4, "r²SCAN-D4": -3.4}, {"member": "MnCp2 + AlH3 → MnHCp + AlH2Cp (Cp is cyclopentadienyl, C5H5) (MnCp2 as a sextet) (MnHCp as a sextet)", "note": "Its own record has doubts.", "ωB97M-V": 30.9, "PW6B95-D3(BJ)": 24.7, "PBE0-D3(BJ)": 19.8, "r²SCAN-D4": 18.7}, {"member": "MnCp2 + CH3C(O)OH → Mn(CH3C(O)O)Cp + CpH (Cp is cyclopentadienyl, C5H5) (MnCp2 as a sextet) (Mn(CH3C(O)O)Cp as a sextet)", "note": "Its own record has doubts.", "ωB97M-V": -32.1, "PW6B95-D3(BJ)": -28.2, "PBE0-D3(BJ)": -30.0, "r²SCAN-D4": -33.2}, {"member": "MnCp2 + CH3CH2OH → Mn(CH3CH2O)Cp + CpH (Cp is cyclopentadienyl, C5H5) (MnCp2 as a sextet) (Mn(CH3CH2O)Cp as a sextet)", "note": "Its own record has doubts.", "ωB97M-V": 43.3, "PW6B95-D3(BJ)": 44.2, "PBE0-D3(BJ)": 39.0, "r²SCAN-D4": 31.5}, {"member": "MnCp2 + CH3OH → Mn(CH3O)Cp + CpH (Cp is cyclopentadienyl, C5H5) (MnCp2 as a sextet) (Mn(CH3O)Cp as a sextet)", "note": "Its own record has doubts.", "ωB97M-V": 46.7, "PW6B95-D3(BJ)": 47.4, "PBE0-D3(BJ)": 42.7, "r²SCAN-D4": 35.6}, {"member": "MnCp2 + CH3SH → Mn(CH3S)Cp + CpH (Cp is cyclopentadienyl, C5H5) (MnCp2 as a sextet) (Mn(CH3S)Cp as a sextet)", "note": "Its own record has doubts.", "ωB97M-V": 26.8, "PW6B95-D3(BJ)": 26.8, "PBE0-D3(BJ)": 16.5, "r²SCAN-D4": 15.8}, {"member": "MnCp2 + HBr → MnCpBr + CpH (Cp is cyclopentadienyl, C5H5) (MnCp2 as a sextet) (MnCpBr as a sextet)", "note": "Its own record has doubts.", "ωB97M-V": -61.4, "PW6B95-D3(BJ)": -59.9, "PBE0-D3(BJ)": -67.3, "r²SCAN-D4": -65.2}, {"member": "MnCp2 + HCOOH → Mn(HCOO)Cp + CpH (Cp is cyclopentadienyl, C5H5) (MnCp2 as a sextet) (Mn(HCOO)Cp as a sextet)", "note": "Its own record has doubts.", "ωB97M-V": -32.1, "PW6B95-D3(BJ)": -28.4, "PBE0-D3(BJ)": -30.1, "r²SCAN-D4": -33.2}, {"member": "MnCp2 + HCl → MnCpCl + CpH (Cp is cyclopentadienyl, C5H5) (MnCp2 as a sextet) (MnCpCl as a sextet)", "note": "Its own record has doubts.", "ωB97M-V": -48.9, "PW6B95-D3(BJ)": -47.6, "PBE0-D3(BJ)": -54.3, "r²SCAN-D4": -54.5}, {"member": "MnCp2 + HI → MnCpI + CpH (Cp is cyclopentadienyl, C5H5) (MnCp2 as a sextet) (MnCpI as a sextet)", "note": "Its own record has doubts.", "ωB97M-V": -63.2, "PW6B95-D3(BJ)": -62.1, "PBE0-D3(BJ)": -70.7, "r²SCAN-D4": -67.3}, {"member": "MnCp2 + N2H4 → Mn(NH2NH)Cp + CpH (Cp is cyclopentadienyl, C5H5) (MnCp2 as a sextet) (Mn(NH2NH)Cp as a sextet)", "note": "Its own record has doubts.", "ωB97M-V": 82.5, "PW6B95-D3(BJ)": 86.2, "PBE0-D3(BJ)": 80.3, "r²SCAN-D4": 72.8}, {"member": "MnCp2 + PH3 → Mn(PH2)Cp + CpH (Cp is cyclopentadienyl, C5H5) (MnCp2 as a sextet) (Mn(PH2)Cp as a sextet)", "note": "Its own record has doubts.", "ωB97M-V": 68.4, "PW6B95-D3(BJ)": 69.9, "PBE0-D3(BJ)": 56.2, "r²SCAN-D4": 60.3}, {"member": "MnCp2 + SiH4 → Mn(SiH3)Cp + CpH (Cp is cyclopentadienyl, C5H5) (MnCp2 as a sextet) (Mn(SiH3)Cp as a sextet)", "note": "Its own record has doubts.", "ωB97M-V": 101.4, "PW6B95-D3(BJ)": 103.2, "PBE0-D3(BJ)": 87.5, "r²SCAN-D4": 94.9}], "agreement": {"margin": 4.0, "all methods": {"on_each_member's_sign": {"agree": 13, "disagree": 0, "too_close_to_tell": 1}, "on_each_pair's_order": {"agree": 87, "disagree": 0, "too_close_to_tell": 4}}, "PW6B95-D3(BJ) against ωB97M-V": {"on_each_member's_sign": {"agree": 13, "disagree": 0, "too_close_to_tell": 1}, "on_each_pair's_order": {"agree": 87, "disagree": 0, "too_close_to_tell": 4}, "mean_difference": -0.157, "mean_absolute_difference_as_percent_of_the_mean_size": 6.1, "mean_absolute_difference_in_changes_between_members_as_percent_of_their_mean_size": 6.6}, "PBE0-D3(BJ) against ωB97M-V": {"on_each_member's_sign": {"agree": 13, "disagree": 0, "too_close_to_tell": 1}, "on_each_pair's_order": {"agree": 87, "disagree": 0, "too_close_to_tell": 4}, "mean_difference": -6.79, "mean_absolute_difference_as_percent_of_the_mean_size": 14.8, "mean_absolute_difference_in_changes_between_members_as_percent_of_their_mean_size": 9.2}, "r²SCAN-D4 against ωB97M-V": {"on_each_member's_sign": {"agree": 13, "disagree": 0, "too_close_to_tell": 1}, "on_each_pair's_order": {"agree": 87, "disagree": 0, "too_close_to_tell": 4}, "mean_difference": -7.31, "mean_absolute_difference_as_percent_of_the_mean_size": 14.6, "mean_absolute_difference_in_changes_between_members_as_percent_of_their_mean_size": 7.0}}}, {"quantity": "the enthalpy of the fastest path's highest saddle over the free reactants at 298 K, in kJ/mol", "methods_and_checks": ["Single points in def2-TZVPD in PySCF, on ωB97X-D3(BJ) structures (or in a few cases ωB97X-V's) that the learned potential OrbMol-v2 proposed, with harmonic thermal terms. Each is one reaction of free molecules in the gas, which was listed by rule, and the pair may react faster in another way. Against measurements on small molecules, ωB97M-V missed three of our five marks. Its reaction enthalpies are off by 7 kJ/mol on average (8%) in 27 cases with no transition metal, which passed, and by 20 (24%) in 14 with one, which missed. Its 16 rates of abstraction are off threefold on average, which passed. Its 12 other rates are off twentyfold, and their changes between like cases by 106%, which missed. The worst are its only two of transition metals: Ti(NMe2)4 with NH3 is ten million times too slow, for no known reason, and Fe(CO)4 with H2, which changes spin, 20,000 times too fast. Its 20 activation energies are off by 7 kJ/mol (42%), which missed. In that order CCSD(T), which lacks that Ti case, is off by 6%, 16%, elevenfold, eightfold and 21%. Four more cases have no calculated rate. Nearly all the rates are of silanes and germanes, and none is of Mo, W, Ru, Rh or Ir, nor of an exchange between centres, a silylation, an addition to an oxo or a transfer of O."], "members": [{"member": "MnCp2 + CH3C(O)OH → Mn(CH3C(O)O)Cp + CpH (Cp is cyclopentadienyl, C5H5) (MnCp2 as a sextet) (Mn(CH3C(O)O)Cp as a sextet)", "note": "Its own record has doubts.", "ωB97M-V": -1.2, "PW6B95-D3(BJ)": 1.0, "PBE0-D3(BJ)": -17.4, "r²SCAN-D4": -30.7}, {"member": "MnCp2 + CH3CH2OH → Mn(CH3CH2O)Cp + CpH (Cp is cyclopentadienyl, C5H5) (MnCp2 as a sextet) (Mn(CH3CH2O)Cp as a sextet)", "note": "Its own record has doubts.", "ωB97M-V": 27.6, "PW6B95-D3(BJ)": 31.3, "PBE0-D3(BJ)": 14.8, "r²SCAN-D4": 3.2}, {"member": "MnCp2 + CH3OH → Mn(CH3O)Cp + CpH (Cp is cyclopentadienyl, C5H5) (MnCp2 as a sextet) (Mn(CH3O)Cp as a sextet)", "note": "Its own record has doubts.", "ωB97M-V": 29.8, "PW6B95-D3(BJ)": 33.7, "PBE0-D3(BJ)": 16.9, "r²SCAN-D4": 4.6}, {"member": "MnCp2 + CH3SH → Mn(CH3S)Cp + CpH (Cp is cyclopentadienyl, C5H5) (MnCp2 as a sextet) (Mn(CH3S)Cp as a sextet)", "note": "Its own record has doubts.", "ωB97M-V": 26.4, "PW6B95-D3(BJ)": 21.4, "PBE0-D3(BJ)": -1.5, "r²SCAN-D4": -7.0}, {"member": "MnCp2 + HBr → MnCpBr + CpH (Cp is cyclopentadienyl, C5H5) (MnCp2 as a sextet) (MnCpBr as a sextet)", "note": "Its own record has doubts.", "ωB97M-V": 10.3, "PW6B95-D3(BJ)": 5.7, "PBE0-D3(BJ)": -2.8, "r²SCAN-D4": -5.3}, {"member": "MnCp2 + HCOOH → Mn(HCOO)Cp + CpH (Cp is cyclopentadienyl, C5H5) (MnCp2 as a sextet) (Mn(HCOO)Cp as a sextet)", "note": "Its own record has doubts.", "ωB97M-V": -2.9, "PW6B95-D3(BJ)": -1.0, "PBE0-D3(BJ)": -19.6, "r²SCAN-D4": -32.6}, {"member": "MnCp2 + HCl → MnCpCl + CpH (Cp is cyclopentadienyl, C5H5) (MnCp2 as a sextet) (MnCpCl as a sextet)", "note": "Its own record has doubts.", "ωB97M-V": 7.7, "PW6B95-D3(BJ)": 5.3, "PBE0-D3(BJ)": -5.5, "r²SCAN-D4": -9.5}, {"member": "MnCp2 + HI → MnCpI + CpH (Cp is cyclopentadienyl, C5H5) (MnCp2 as a sextet) (MnCpI as a sextet)", "note": "Its own record has doubts.", "ωB97M-V": 18.9, "PW6B95-D3(BJ)": 10.6, "PBE0-D3(BJ)": 2.0, "r²SCAN-D4": 0.5}, {"member": "MnCp2 + N2H4 → Mn(NH2NH)Cp + CpH (Cp is cyclopentadienyl, C5H5) (MnCp2 as a sextet) (Mn(NH2NH)Cp as a sextet)", "note": "Its own record has doubts.", "ωB97M-V": 71.5, "PW6B95-D3(BJ)": 74.1, "PBE0-D3(BJ)": 57.0, "r²SCAN-D4": 44.1}, {"member": "MnCp2 + PH3 → Mn(PH2)Cp + CpH (Cp is cyclopentadienyl, C5H5) (MnCp2 as a sextet) (Mn(PH2)Cp as a sextet)", "note": "Its own record has doubts.", "ωB97M-V": 102.2, "PW6B95-D3(BJ)": 94.6, "PBE0-D3(BJ)": 68.4, "r²SCAN-D4": 66.0}, {"member": "MnCp2 + SiH4 → Mn(SiH3)Cp + CpH (Cp is cyclopentadienyl, C5H5) (MnCp2 as a sextet) (Mn(SiH3)Cp as a sextet)", "note": "Its own record has doubts.", "ωB97M-V": 145.8, "PW6B95-D3(BJ)": 132.2, "PBE0-D3(BJ)": 109.8, "r²SCAN-D4": 106.9}], "agreement": {"margin": 4.0, "all methods": {"on_each_member's_sign": {"agree": 4, "disagree": 3, "too_close_to_tell": 4}, "on_each_pair's_order": {"agree": 46, "disagree": 1, "too_close_to_tell": 8}}, "PW6B95-D3(BJ) against ωB97M-V": {"on_each_member's_sign": {"agree": 9, "disagree": 0, "too_close_to_tell": 2}, "on_each_pair's_order": {"agree": 50, "disagree": 0, "too_close_to_tell": 5}, "mean_difference": -2.47, "mean_absolute_difference_as_percent_of_the_mean_size": 12.6, "mean_absolute_difference_in_changes_between_members_as_percent_of_their_mean_size": 13.4}, "PBE0-D3(BJ) against ωB97M-V": {"on_each_member's_sign": {"agree": 5, "disagree": 1, "too_close_to_tell": 5}, "on_each_pair's_order": {"agree": 47, "disagree": 0, "too_close_to_tell": 8}, "mean_difference": -19.5, "mean_absolute_difference_as_percent_of_the_mean_size": 48.2, "mean_absolute_difference_in_changes_between_members_as_percent_of_their_mean_size": 18.2}, "r²SCAN-D4 against ωB97M-V": {"on_each_member's_sign": {"agree": 4, "disagree": 3, "too_close_to_tell": 4}, "on_each_pair's_order": {"agree": 46, "disagree": 1, "too_close_to_tell": 8}, "mean_difference": -26.9, "mean_absolute_difference_as_percent_of_the_mean_size": 66.6, "mean_absolute_difference_in_changes_between_members_as_percent_of_their_mean_size": 18.1}}}]}